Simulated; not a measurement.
{"material": "R-3m KNdS₂(0001) on I4/mmm Ca₂ZnN₂(001)", "family": "junctions of semiconductors and insulators", "design": {"substrate": "Ca2ZnN2", "film": "KNdS2", "fit": 1}, "method": "One abrupt interface between two stoichiometric slabs in vacuum, at 0 K, with the film strained to the substrate. Indices are on the axes of each space group's standard setting. Each crystal was relaxed beforehand in r²SCAN+rVV10 in VASP. The learned potential PET-MAD ranked its faces and endings, and with D3 chose the arrangement, and but for magnetic metals and some other magnets set the film's thinning and inner displacements and each slab's far face, which DFT holds as they are. r²SCAN+rVV10 in our DFT code (PAW, 480 eV, dipole correction) relaxed up to 6 Å on each side of the interface, and the same atoms of each slab alone, for up to three pairs of endings. The values are those of the pair with the highest work of separation less the cost of its two cuts, which is the potential's less what the bare slabs gain in DFT. Band edges are those of the unstrained bulk crystals in HSE06, plus any spin–orbit shift from r²SCAN in VASP, lined up by the atoms' potentials in each slab's middle, and followed to the interface along any field there.", "check_against_measurements": {"summary": "The valence offsets were compared with published measurements on 103 pairs, whatever face was measured, and the conduction offsets on 40, many of them derived from measured gaps. They were 0.91 and 0.93 eV off (root mean square). Half of the valence offsets were within 0.38 eV, but 19 missed by over 1 eV, and the worst by 3.9 eV. Sorted afterwards, those with a face that is said to be made neutral by a partly filled plane, or with a warning of a field, did no better than predicting no change, and those with a gap of over 6 eV were about 1.2 eV off. The work and the dipole are unchecked. About a fifth of the library was added after this comparison: most of its magnets, ordered alloys and semimetals, every crystal of over 24 atoms, and those with Pr, Nd or a noble gas.", "properties": {"valence offset": {"bar": "missed, with a mean error in a change of 0.92 eV, against a bar of 0.35 and 1.76 for predicting no change", "least_change_taken_as_resolved": "0.95 eV"}, "conduction offset": {"bar": "missed, with a mean error in a change of 0.70 eV, against a bar of 0.35 and 1.42 for predicting no change", "least_change_taken_as_resolved": "0.95 eV"}}}, "known_limit": "Our DFT code often warns that a k-mesh, which is shifted off Γ, lacks the crystal's symmetry. For 107 bulk crystals with that warning, the HSE06 gaps were within 0.1 eV of VASP's. Its effect on the slabs is untested.", "warnings": ["The 4f electrons of Nd are held in the core, as for a trivalent atom, by pslibrary's PAW files with an added f projector that was set by agreement with VASP.", "In real KNdS₂, 4f levels can lie inside this gap, which may then be narrower, and neither code has them.", "Nothing tests how far the two crystals would react in time, or whether this interface could be grown. Other faces, endings or oxygen contents can give very different values."], "caution": "Some of these results are doubtful; see the notes after them.", "substrate": {"formula": "Ca2ZnN2", "space_group": "I4/mmm", "lattice_lengths_A": [3.563, 3.563, 12.53], "face": "(001)", "cells_in_the_ending": 1, "outer_planes_before_relaxing": "CaN, Zn at 2.0 Å", "on_the_relaxed_bare_face": "each element's outermost atom lies at a depth of 0.0 Å for Ca, 0.2 Å for N and 2.0 Å for Zn", "hse06_gap_eV": 1.6, "r2scan_rvv10_gap_without_spin_orbit_coupling_eV": 0.94, "spin_orbit_coupling_included": true, "bare_ionisation_energy_eV": 2.53, "bare_electron_affinity_eV": 0.93}, "film": {"formula": "KNdS2", "space_group": "R-3m", "lattice_lengths_A": [4.172, 4.172, 21.868], "face": "(0001)", "cells_in_the_ending": 2, "outer_planes_before_relaxing": "K, S₂ at 2.1 Å", "on_the_relaxed_bare_face": "each element's outermost atom lies at a depth of 0.0 Å for K, 1.8 Å for S and 3.3 Å for Nd", "note": "The lattice lengths are the unstrained crystal's, and the bare levels the strained film's.", "hse06_gap_eV": 3.07, "r2scan_rvv10_gap_without_spin_orbit_coupling_eV": 2.53, "spin_orbit_coupling_included": true, "bare_ionisation_energy_eV": 2.69, "bare_electron_affinity_eV": -0.39}, "fit": "6 cells of KNdS₂(0001) on 7 of Ca₂ZnN₂(001), with [1-210] along [2-10], in 88.9 Å² and 212 atoms; the film is strained by +3.4% and −4.9% in the plane and +1.0% along its normal", "values": {"valence_offset_eV": -0.9, "conduction_offset_eV": 0.58, "work_of_separation_J_per_m2": 0.29, "shortest_distance_across_A": 2.74, "interface_dipole_eV": -0.74, "alignment": "straddling (type I), with the lower conduction edge in Ca₂ZnN₂ and the higher valence edge in Ca₂ZnN₂"}, "standard_errors": {}, "definitions": {"valence_offset_eV": "The film's valence edge less the substrate's.", "conduction_offset_eV": "The film's conduction edge less the substrate's.", "work_of_separation_J_per_m2": "The energy to part the interface into two relaxed slabs, with the film still strained.", "shortest_distance_across_A": "The shortest distance between an atom of the substrate and one of the film.", "interface_dipole_eV": "How far joining raises the film's levels against the substrate's, from where a common vacuum level puts them."}, "search": ["the learned potential PET-MAD, with D3's dispersion, relaxed 32 placings, and has a work of separation of 0.33 J/m² for this one", "Ca₂ZnN₂ ends, before relaxing and in one cell of its face, in CaN, Zn at 2.0 Å", "KNdS₂(0001) is made neutral by a partly filled outer plane, and ends, before relaxing and in 2 cells of its face, in K, S₂ at 2.1 Å", "the potential has no spin, and was given La in place of Nd"], "other_endings": [], "bonding": "shortest distance across 2.74 Å (K–N, the film's atom first); contacts within 1.17 times their covalent radii and 0.7 Å of both atoms' shortest: K–N 3.4 per nm² at 2.74–3.13 Å, K–Ca 4.5 per nm² at 3.11–3.35 Å", "structure": {"cell_A": [[3.563, 7.127, 0.0], [-10.69, 3.563, 0.0], [0.0, 0.0, 60.48]], "symbols": "Ca N Zn N Ca Ca N Zn N Ca Ca N Zn N Ca Ca N Zn N Ca Ca N Zn N Ca Ca N Zn N Ca Ca N Zn N Ca Ca N Zn N Ca Ca N Zn N Ca Ca N Zn N Ca Ca N Zn N Ca Ca N Zn N Ca Ca N Zn N Ca Ca N Zn N Ca Ca N Zn N Ca Ca N Zn N Ca Ca N Zn N Ca Ca N Zn N Ca Ca N Zn N Ca Ca N Zn N Ca Ca N Zn N Ca Ca N Zn N Ca Ca N Zn N Ca Ca N Zn N Ca Ca N Zn N Ca Ca N Zn N Ca Ca N Zn N Ca Ca N Zn N Ca K S S Nd Nd S S K K S S Nd Nd S S K K S S Nd Nd S S K K S S Nd Nd S S K K S S Nd Nd S S K K S S Nd Nd S S K K S S Nd Nd S S K K S S Nd Nd S S K K S S Nd Nd S S K", "substrate_atoms": 140, "positions_from_the_learned_potential_A": [[-7.13, 3.56, 6.84], [-5.35, 5.35, 7.08], [-5.34, 5.35, 8.91], [-5.34, 5.34, 10.73], [-7.13, 3.56, 10.93], [-5.34, 5.34, 13.1], [-3.56, 7.13, 13.31], [-7.13, 3.56, 15.13], [-7.13, 3.56, 16.96], [-5.34, 5.34, 17.17], [-7.13, 3.56, 19.36], [-5.34, 5.34, 19.57], [-5.34, 5.34, 21.4], [-5.34, 5.34, 23.23], [-7.13, 3.56, 23.44], [-5.35, 5.34, 25.59], [-3.56, 7.13, 25.78], [-7.13, 3.58, 27.66], [-7.1, 3.58, 29.5], [-5.32, 5.41, 29.59], [-7.13, 7.13, 6.84], [-5.35, 8.91, 7.08], [-5.34, 8.91, 8.91], [-5.34, 8.91, 10.73], [-7.13, 7.13, 10.93], [-5.34, 8.91, 13.1], [-7.13, 3.56, 13.31], [-7.13, 7.13, 15.13], [-7.13, 7.13, 16.96], [-5.34, 8.91, 17.17], [-7.13, 7.13, 19.36], [-5.34, 8.91, 19.57], [-5.34, 8.91, 21.4], [-5.34, 8.91, 23.23], [-7.13, 7.13, 23.44], [-5.34, 8.91, 25.6], [-7.13, 3.56, 25.84], [-7.11, 7.14, 27.66], [-7.12, 7.15, 29.49], [-5.3, 8.94, 29.84], [-3.56, 3.56, 6.84], [-1.78, 5.35, 7.08], [-1.78, 5.35, 8.91], [-1.78, 5.34, 10.73], [-3.56, 3.56, 10.93], [-1.78, 5.34, 13.1], [-0.0, 7.13, 13.31], [-3.56, 3.56, 15.13], [-3.56, 3.56, 16.96], [-1.78, 5.34, 17.17], [-3.56, 3.56, 19.36], [-1.78, 5.34, 19.57], [-1.78, 5.34, 21.4], [-1.78, 5.34, 23.23], [-3.56, 3.56, 23.44], [-1.78, 5.35, 25.6], [-0.0, 7.12, 25.84], [-3.55, 3.58, 27.65], [-3.59, 3.57, 29.48], [-1.83, 5.32, 29.82], [-3.56, 7.13, 6.84], [-5.35, 1.78, 7.08], [-5.34, 1.78, 8.91], [-1.78, 8.91, 10.73], [-3.56, 7.13, 10.93], [-5.34, 1.78, 13.1], [-3.56, 3.56, 13.31], [-3.56, 7.13, 15.13], [-3.56, 7.13, 16.96], [-5.34, 1.78, 17.17], [-3.56, 7.13, 19.36], [-1.78, 8.91, 19.57], [-1.78, 8.91, 21.4], [-5.34, 1.78, 23.23], [-3.56, 7.13, 23.44], [-5.35, 1.78, 25.59], [-3.56, 3.57, 25.83], [-3.57, 7.13, 27.59], [-3.56, 7.14, 29.41], [-1.78, 8.85, 29.49], [-10.69, 3.56, 6.84], [-8.91, 5.35, 7.08], [-8.91, 5.35, 8.91], [-8.91, 5.34, 10.73], [-7.13, 10.69, 10.93], [-8.91, 5.34, 13.1], [-7.13, 7.13, 13.31], [0.0, 0.0, 15.13], [-10.69, 3.56, 16.96], [-8.91, 5.34, 17.17], [0.0, 0.0, 19.36], [-8.91, 5.34, 19.57], [-8.91, 5.34, 21.4], [-8.91, 5.34, 23.23], [0.0, 0.0, 23.44], [-8.91, 5.35, 25.6], [-7.13, 7.13, 25.84], [-10.68, 3.57, 27.6], [-0.0, 0.01, 29.43], [-8.97, 5.28, 29.65], [0.0, 3.56, 6.84], [1.78, 5.35, 7.08], [1.78, 5.35, 8.91], [1.78, 5.34, 10.73], [0.0, 3.56, 10.93], [1.78, 5.34, 13.1], [3.56, 7.13, 13.31], [0.0, 3.56, 15.13], [0.0, 3.56, 16.96], [1.78, 5.34, 17.17], [0.0, 3.56, 19.36], [1.78, 5.34, 19.57], [1.78, 5.34, 21.4], [1.78, 5.34, 23.23], [0.0, 3.56, 23.44], [1.78, 5.35, 25.59], [3.56, 7.13, 25.79], [-0.02, 3.58, 27.62], [-0.0, 3.59, 29.45], [1.81, 5.35, 29.51], [0.0, 7.13, 6.84], [-1.78, 1.78, 7.08], [-1.78, 1.78, 8.91], [-1.78, 1.78, 10.73], [0.0, 7.13, 10.93], [-1.78, 1.78, 13.1], [-0.0, 3.56, 13.31], [0.0, 7.13, 15.13], [0.0, 7.13, 16.96], [-1.78, 1.78, 17.17], [0.0, 7.13, 19.36], [-1.78, 1.78, 19.57], [-1.78, 1.78, 21.4], [-1.78, 1.78, 23.23], [0.0, 7.13, 23.44], [-1.78, 1.78, 25.6], [-0.0, 3.56, 25.81], [0.01, 7.12, 27.65], [0.01, 7.13, 29.49], [-1.74, 1.85, 29.75], [0.04, 6.88, 53.64], [-1.51, 0.93, 51.8], [0.3, 4.49, 51.85], [-1.85, 5.67, 50.24], [2.33, 5.68, 50.2], [0.18, 6.85, 48.61], [-1.57, 3.3, 48.62], [0.45, 4.49, 46.53], [-1.33, 0.93, 46.53], [2.39, 5.68, 44.42], [-1.77, 5.68, 44.42], [-1.53, 3.3, 42.86], [0.25, 6.86, 42.86], [0.49, 4.48, 41.3], [-1.29, 0.92, 41.3], [-1.73, 5.68, 39.17], [2.43, 5.68, 39.17], [0.32, 6.87, 37.09], [-1.47, 3.31, 37.13], [-1.19, 0.95, 35.49], [0.55, 4.47, 35.48], [-1.58, 5.65, 33.9], [2.61, 5.7, 33.93], [0.46, 6.87, 32.18], [-5.9, 3.31, 53.64], [-3.89, 4.5, 51.8], [-2.08, 8.06, 51.85], [-4.23, 9.23, 50.24], [-3.61, 2.12, 50.2], [-5.76, 3.29, 48.61], [-3.94, 6.87, 48.62], [-1.93, 8.05, 46.53], [-3.71, 4.49, 46.53], [-3.55, 2.12, 44.42], [-4.15, 9.24, 44.42], [-3.91, 6.86, 42.86], [-5.69, 3.3, 42.86], [-1.89, 8.05, 41.3], [-3.67, 4.48, 41.3], [-4.11, 9.24, 39.17], [-3.51, 2.11, 39.17], [-5.63, 3.3, 37.1], [-3.85, 6.87, 37.13], [-3.57, 4.49, 35.52], [-1.83, 8.03, 35.48], [-3.94, 9.22, 33.89], [-3.33, 2.13, 33.92], [-5.43, 3.35, 32.14], [-8.27, 6.88, 53.64], [-6.26, 8.06, 51.8], [-8.02, 4.49, 51.85], [0.53, 2.1, 50.24], [-5.99, 5.68, 50.2], [-8.14, 6.85, 48.61], [-9.88, 3.3, 48.62], [-7.87, 4.49, 46.53], [-6.09, 8.05, 46.53], [-5.93, 5.68, 44.42], [0.6, 2.12, 44.42], [-9.85, 3.3, 42.86], [-8.06, 6.86, 42.86], [-7.82, 4.48, 41.3], [-6.04, 8.05, 41.3], [0.64, 2.11, 39.17], [-5.89, 5.68, 39.17], [-8.0, 6.87, 37.1], [-9.79, 3.31, 37.13], [-5.95, 8.07, 35.51], [-7.76, 4.48, 35.48], [0.84, 2.1, 33.89], [-5.68, 5.68, 33.93], [-7.71, 6.92, 32.18]], "relaxed_positions_A": [[-7.13, 3.56, 6.84], [-5.35, 5.35, 7.08], [-5.34, 5.35, 8.91], [-5.34, 5.34, 10.73], [-7.13, 3.56, 10.93], [-5.34, 5.34, 13.1], [-3.56, 7.13, 13.31], [-7.13, 3.56, 15.13], [-7.13, 3.56, 16.96], [-5.34, 5.34, 17.17], [-7.13, 3.56, 19.36], [-5.34, 5.34, 19.57], [-5.34, 5.34, 21.4], [-5.34, 5.34, 23.23], [-7.13, 3.56, 23.44], [-5.34, 5.34, 25.61], [-3.56, 7.13, 25.79], [-7.14, 3.57, 27.68], [-7.1, 3.57, 29.51], [-5.32, 5.41, 29.63], [-7.13, 7.13, 6.84], [-5.35, 8.91, 7.08], [-5.34, 8.91, 8.91], [-5.34, 8.91, 10.73], [-7.13, 7.13, 10.93], [-5.34, 8.91, 13.1], [-7.13, 3.56, 13.31], [-7.13, 7.13, 15.13], [-7.13, 7.13, 16.96], [-5.34, 8.91, 17.17], [-7.13, 7.13, 19.36], [-5.34, 8.91, 19.57], [-5.34, 8.91, 21.4], [-5.34, 8.91, 23.23], [-7.13, 7.13, 23.44], [-5.34, 8.91, 25.62], [-7.13, 3.56, 25.85], [-7.11, 7.13, 27.68], [-7.13, 7.13, 29.51], [-5.29, 8.94, 29.87], [-3.56, 3.56, 6.84], [-1.78, 5.35, 7.08], [-1.78, 5.35, 8.91], [-1.78, 5.34, 10.73], [-3.56, 3.56, 10.93], [-1.78, 5.34, 13.1], [0.0, 7.13, 13.31], [-3.56, 3.56, 15.13], [-3.56, 3.56, 16.96], [-1.78, 5.34, 17.17], [-3.56, 3.56, 19.36], [-1.78, 5.34, 19.57], [-1.78, 5.34, 21.4], [-1.78, 5.34, 23.23], [-3.56, 3.56, 23.44], [-1.78, 5.35, 25.62], [0.0, 7.13, 25.85], [-3.55, 3.58, 27.66], [-3.58, 3.56, 29.49], [-1.83, 5.32, 29.86], [-3.56, 7.13, 6.84], [-5.35, 1.78, 7.08], [-5.34, 1.78, 8.91], [-1.78, 8.91, 10.73], [-3.56, 7.13, 10.93], [-5.34, 1.78, 13.1], [-3.56, 3.56, 13.31], [-3.56, 7.13, 15.13], [-3.56, 7.13, 16.96], [-5.34, 1.78, 17.17], [-3.56, 7.13, 19.36], [-1.78, 8.91, 19.57], [-1.78, 8.91, 21.4], [-5.34, 1.78, 23.23], [-3.56, 7.13, 23.44], [-5.34, 1.78, 25.6], [-3.56, 3.57, 25.84], [-3.57, 7.12, 27.6], [-3.56, 7.13, 29.42], [-1.78, 8.84, 29.51], [-10.69, 3.56, 6.84], [-8.91, 5.35, 7.08], [-8.91, 5.35, 8.91], [-8.91, 5.34, 10.73], [-7.13, 10.69, 10.93], [-8.91, 5.34, 13.1], [-7.13, 7.13, 13.31], [0.0, 0.0, 15.13], [-10.69, 3.56, 16.96], [-8.91, 5.34, 17.17], [0.0, 0.0, 19.36], [-8.91, 5.34, 19.57], [-8.91, 5.34, 21.4], [-8.91, 5.34, 23.23], [0.0, 0.0, 23.44], [-8.91, 5.35, 25.61], [-7.12, 7.13, 25.86], [-10.68, 3.56, 27.62], [-0.0, -0.0, 29.43], [-8.98, 5.29, 29.69], [0.0, 3.56, 6.84], [1.78, 5.35, 7.08], [1.78, 5.35, 8.91], [1.78, 5.34, 10.73], [0.0, 3.56, 10.93], [1.78, 5.34, 13.1], [3.56, 7.13, 13.31], [0.0, 3.56, 15.13], [0.0, 3.56, 16.96], [1.78, 5.34, 17.17], [0.0, 3.56, 19.36], [1.78, 5.34, 19.57], [1.78, 5.34, 21.4], [1.78, 5.34, 23.23], [0.0, 3.56, 23.44], [1.78, 5.34, 25.6], [3.56, 7.13, 25.8], [-0.02, 3.58, 27.63], [0.0, 3.58, 29.45], [1.81, 5.35, 29.55], [0.0, 7.13, 6.84], [-1.78, 1.78, 7.08], [-1.78, 1.78, 8.91], [-1.78, 1.78, 10.73], [0.0, 7.13, 10.93], [-1.78, 1.78, 13.1], [0.0, 3.56, 13.31], [0.0, 7.13, 15.13], [0.0, 7.13, 16.96], [-1.78, 1.78, 17.17], [0.0, 7.13, 19.36], [-1.78, 1.78, 19.57], [-1.78, 1.78, 21.4], [-1.78, 1.78, 23.23], [0.0, 7.13, 23.44], [-1.78, 1.78, 25.62], [-0.0, 3.56, 25.81], [0.01, 7.11, 27.67], [0.01, 7.12, 29.51], [-1.75, 1.85, 29.76], [0.04, 6.87, 53.6], [-1.51, 0.93, 51.75], [0.3, 4.49, 51.81], [-1.84, 5.66, 50.2], [2.33, 5.68, 50.15], [0.18, 6.85, 48.56], [-1.56, 3.3, 48.57], [0.45, 4.49, 46.49], [-1.33, 0.92, 46.49], [2.39, 5.68, 44.37], [-1.77, 5.68, 44.37], [-1.53, 3.3, 42.81], [0.26, 6.86, 42.81], [0.5, 4.48, 41.25], [-1.29, 0.92, 41.25], [-1.73, 5.67, 39.13], [2.43, 5.67, 39.13], [0.32, 6.86, 36.99], [-1.46, 3.3, 37.03], [-1.19, 0.95, 35.47], [0.55, 4.48, 35.44], [-1.59, 5.65, 33.88], [2.61, 5.71, 33.93], [0.47, 6.89, 32.2], [-5.89, 3.31, 53.6], [-3.88, 4.49, 51.75], [-2.07, 8.06, 51.81], [-4.22, 9.23, 50.2], [-3.61, 2.12, 50.15], [-5.76, 3.29, 48.56], [-3.94, 6.87, 48.57], [-1.92, 8.05, 46.49], [-3.71, 4.49, 46.49], [-3.55, 2.12, 44.37], [-4.14, 9.24, 44.37], [-3.9, 6.86, 42.81], [-5.68, 3.3, 42.81], [-1.88, 8.04, 41.25], [-3.66, 4.48, 41.25], [-4.1, 9.24, 39.13], [-3.51, 2.11, 39.13], [-5.63, 3.29, 37.0], [-3.84, 6.86, 37.03], [-3.57, 4.5, 35.48], [-1.84, 8.04, 35.44], [-3.96, 9.22, 33.89], [-3.34, 2.14, 33.92], [-5.45, 3.35, 32.16], [-8.27, 6.87, 53.6], [-6.26, 8.06, 51.75], [-8.01, 4.49, 51.81], [0.53, 2.1, 50.2], [-5.98, 5.68, 50.15], [-8.13, 6.85, 48.56], [-9.88, 3.3, 48.57], [-7.86, 4.49, 46.49], [-6.08, 8.05, 46.49], [-5.92, 5.68, 44.37], [0.61, 2.12, 44.37], [-9.84, 3.3, 42.81], [-8.06, 6.86, 42.81], [-7.82, 4.48, 41.25], [-6.04, 8.04, 41.25], [0.65, 2.11, 39.13], [-5.88, 5.67, 39.13], [-8.0, 6.86, 37.0], [-9.78, 3.31, 37.03], [-5.95, 8.07, 35.49], [-7.77, 4.48, 35.44], [0.82, 2.1, 33.88], [-5.69, 5.69, 33.93], [-7.72, 6.94, 32.2]], "largest_force_eV_per_A": 0.024}, "notes_on_the_results": {"warnings": ["KNdS₂'s bare levels, and so the dipole, are those of its partly filled plane, and may be far from a real surface's. So may the line-up, where the crystals hardly bond."]}, "run_times": ["structure search with the learned potential PET-MAD and D3 (212 atoms): 361 s on 16 vCPUs (AMD EPYC).", "r²SCAN+rVV10 potentials and edges of a bulk crystal in our DFT code, 2 runs (4 to 5 atoms): 7 to 8 s each on 16 vCPUs (Intel Xeon).", "HSE06 band edges of a bulk crystal in our DFT code (5 atoms): 6 s on 16 vCPUs (AMD EPYC).", "HSE06 band edges of a bulk crystal in our DFT code (4 atoms): 13 s on 16 vCPUs (AMD EPYC).", "r²SCAN+rVV10 relaxation of a slab in our DFT code, 3 runs (72 to 212 atoms): 117 to 1,061 s each on 16 vCPUs (Intel Xeon).", "r²SCAN+rVV10 single point of a slab in our DFT code, 3 runs (72 to 212 atoms): 120 to 585 s each on 16 vCPUs (Intel Xeon)."]}